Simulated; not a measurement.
{"series": "The size of Sb on a site of In in crystals with a gap, at the charge +2", "what_changes": "the host", "about": "These values are gathered from the members' own records, and the series may have further members that aren't given here. A pair of members is compared in the methods that have both. The methods disagree on it if two put it in opposite orders, each by more than any stated margin, and it's otherwise too close to tell if one is within that margin. Signs are counted likewise. A percentage is null where the mean size is within the margin. Agreement between methods doesn't show that they're right.", "quantities": [{"quantity": "the relaxation volume with the Fermi level tied to the conduction band's edge, in Å³", "methods_and_checks": ["Plane-wave PAW DFT, from supercells' stresses, with each method on its own lattice. Against measurements, and as a share of their mean size, HSE06 missed the volumes of 12 dopants in Si, Ge, GaAs and diamond by 20% on average, the pressure shifts of 16 levels in Si, Ge, GaAs and InP by 19%, and the traceless dipoles of 6 defects in Si and diamond by 26%, with every clear sign right. Most of those levels' shifts are largely the band's own. No other host was checked, and so no oxide or nitride."], "members": [{"member": "bixbyite In2O3", "HSE06": 10.7, "DD-r²SCAN": 10.0, "r²SCAN": 10.1}, {"member": "zinc-blende InP", "HSE06": 34.2, "DD-r²SCAN": 34.0, "r²SCAN": 33.9}], "agreement": {"margin": 0.7, "all methods": {"on_each_member's_sign": {"agree": 2, "disagree": 0}, "on_each_pair's_order": {"agree": 1, "disagree": 0}}, "DD-r²SCAN against HSE06": {"on_each_member's_sign": {"agree": 2, "disagree": 0}, "on_each_pair's_order": {"agree": 1, "disagree": 0}, "mean_difference": -0.45, "mean_absolute_difference_as_percent_of_the_mean_size": 2.0, "mean_absolute_difference_in_changes_between_members_as_percent_of_their_mean_size": 2.1}, "r²SCAN against HSE06": {"on_each_member's_sign": {"agree": 2, "disagree": 0}, "on_each_pair's_order": {"agree": 1, "disagree": 0}, "mean_difference": -0.45, "mean_absolute_difference_as_percent_of_the_mean_size": 2.0, "mean_absolute_difference_in_changes_between_members_as_percent_of_their_mean_size": 1.3}}}]}